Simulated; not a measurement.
{"reaction": "Pt(OH)2F4 + H2O → Pt(OH)3F3 + HF", "what": "Protolysis in the gas: the OH of H2O takes the place of F on Pt, and that leaves with its H.", "about": "One reaction of two uncharged molecules in the gas. The first is a precursor for atomic layer or chemical vapour deposition, a fragment of one or the product of its earlier exchanges, and the other a co-reactant, etchant, by-product or radical that it may meet. Such reactions run where doses overlap, and are only analogues of those on a surface. The reaction was listed by rule, so the same pair may react faster in another way, and its molecules may never have been made. Each is taken as a monomer, though some, such as BH3 and many of Al's, dimerise. Formulas show which atoms are joined, and no multiple bonds.", "method": {"program": "PySCF 2.15.1, in Gaussian basis sets with density fitting. Elements beyond Kr have scalar-relativistic core potentials, and lighter ones no relativity.", "search": "The learned potential OrbMol-v2 searched each molecule's shapes, conformers and spins. It sought the path from random guesses with the bonds half made, and by drawing the free molecules together, and followed each saddle down on both sides. Isomers of one complex are taken to interconvert freely.", "structures": "The lowest few forms of each molecule and the lowest path's saddles were relaxed in ωB97X-D3(BJ), in def2-TZVP with def2-SVP on C and H. So were that path's intermediates, and the reactants' complex and the deepest one where the potential binds them by over 34 kJ/mol, in one whole spin. That functional also gave the harmonic vibrations (by finite differences), the dipoles, the Mayer bond orders and the Hirshfeld charges, whose free atoms are spherical, spin-restricted Hartree–Fock ones.", "energies": "Single points on those structures in def2-TZVPD, with no counterpoise correction. ωB97M-V is the main method, and each molecule has the spin that is lowest in it. Open shells are unrestricted, and so is a singlet saddle, pair's complex or molecule with a partly filled d shell, where ωB97X-D3(BJ) finds that lower. Those states were tested for stability only in that functional, from which the others start. The d⁰ molecules of Cr, Ru and Os were tested too, unless a doubt says otherwise, but are taken as open shells only where all four functionals prefer that by 8 kJ/mol or more, since exact exchange favours it. Other singlet molecules are restricted and untested. r²SCAN has no exact exchange, and usually puts barriers too low. Spin–orbit coupling is left out, but for the levels of free O, OH and halogen atoms, which are from separate first-order PBE0 runs in our DFT code.", "CCSD(T)": "On restricted Hartree–Fock orbitals with a frozen core, in def2-TZVPP, plus MP2's change on going to def2-QZVPP. It isn't extrapolated to a complete basis. Transition metals' outer s and p shells, and the d shells of Ga to Br and In to I, are correlated in these valence bases with no counterpoise correction, which overbinds their saddles and complexes (by up to 26 kJ/mol, or 39%, in a few tests in MP2).", "thermal_terms": "Ideal gases at 1 bar, of rigid rotors with unscaled harmonic vibrations, each in one conformer. The entropy of modes under about 100 cm⁻¹ is damped by Grimme's formula. All the methods share these terms.", "rates": "Transition-state theory from the free reactants over each saddle, with Eckart's tunnelling. That is in series with their meeting, as hard spheres 5 Å across, and with the products' parting, by detailed balance with such a meeting (or for a single product, with its falling apart at kT/h). They're forward rates, in the limit of high pressure, with any complex in a steady state. An error of 10 kJ/mol changes one eightfold at 300 °C. The shared entropies' error can be tenfold too, and isn't in the spread."}, "known_errors": ["Against measurements on small molecules, ωB97M-V missed three of our five marks. Its reaction enthalpies are off by 7 kJ/mol on average (8%) in 27 cases with no transition metal, which passed, and by 20 (24%) in 14 with one, which missed. Its 16 rates of abstraction are off threefold on average, which passed. Its 12 other rates are off twentyfold, and their changes between like cases by 106%, which missed. The worst are its only two of transition metals: Ti(NMe2)4 with NH3 is ten million times too slow, for no known reason, and Fe(CO)4 with H2, which changes spin, 20,000 times too fast. Its 20 activation energies are off by 7 kJ/mol (42%), which missed. In that order CCSD(T), which lacks that Ti case, is off by 6%, 16%, elevenfold, eightfold and 21%. Four more cases have no calculated rate. Nearly all the rates are of silanes and germanes, and none is of Mo, W, Ru, Rh or Ir, nor of an exchange between centres, a silylation, an addition to an oxo or a transfer of O.", "In 47 random cases with a rate, most of them small, a separate search from other random starts gave one over ten times higher in 1 (2%), by 300,000 times, and over ten times lower in 2.", "DFT refines only the potential's lowest saddle for a stage, unless that fails. "], "molecules": {"Pt(OH)2F4": {"spin": "triplet", "other_spins_over_it_kJ_mol": {"singlet, as one determinant that mixes spins (⟨S²⟩ is 1.01 in ωB97M-V), so the pure spin's gap can be twice this": {"ωB97M-V": 8.1, "PW6B95-D3(BJ)": 8.0, "PBE0-D3(BJ)": 9.0, "r²SCAN-D4": 10.4}}, "reacting_bonds": ["Pt–F 1.88 Å, order 0.79"], "charges_e": ["Pt +0.92"], "dipole_D": 3.23, "symmetry_number": 2}, "H2O": {"spin": "singlet", "reacting_bonds": ["H–O 0.96 Å, order 1.00"], "dipole_D": 2.05, "symmetry_number": 2}, "Pt(OH)3F3": {"spin": "triplet", "other_spins_over_it_kJ_mol": {"singlet, as one determinant that mixes spins (⟨S²⟩ is 1.00 in ωB97M-V), so the pure spin's gap can be twice this": {"ωB97M-V": 8.9, "PBE0-D3(BJ)": -8.0, "r²SCAN-D4": -28.7}}, "reacting_bonds": ["Pt–O 1.95 Å, order 0.72"], "charges_e": ["Pt +0.84"], "dipole_D": 3.43, "symmetry_number": 1}, "HF": {"spin": "singlet", "reacting_bonds": ["H–F 0.93 Å, order 0.97"], "dipole_D": 1.9, "symmetry_number": 1}}, "reaction_enthalpy_at_298_K_kJ_mol": {"ωB97M-V": -12.4, "PW6B95-D3(BJ)": -6.0, "PBE0-D3(BJ)": 0.1, "r²SCAN-D4": 30.9, "CCSD(T)": -19.2, "range": "50.1 kJ/mol, 365% of their mean size", "signs": "differ"}, "of_which_zero_point_kJ_mol": 1.0, "reaction_entropy_at_298_K_J_mol_K": 1.9, "ωB97M-V_reaction_free_energy_at_1_bar_kJ_mol": {"100 °C": -13.1, "200 °C": -13.3, "300 °C": -13.6, "400 °C": -14.0}, "paths": [{"whole_spin": "triplet", "tries": 429, "path": "The lowest found. A lower one may exist.", "stages": [{"saddle_between": "the reactants' complex and the products' complex, by descents in DFT", "imaginary_mode_cm-1": "157i", "enthalpy_over_the_free_reactants_at_298_K_kJ_mol": {"ωB97M-V": 50.2, "PW6B95-D3(BJ)": 69.6, "PBE0-D3(BJ)": 75.4, "r²SCAN-D4": 109.0, "CCSD(T)": 57.2, "range": "58.8 kJ/mol, 81% of their mean size", "signs": "agree"}, "of_which_zero_point_kJ_mol": 0.3, "entropy_at_298_K_J_mol_K": -115.6, "parting": ["Pt–F 2.90 Å, order 0.12", "H–O 1.84 Å, order 0.03"], "forming": ["Pt–O 2.80 Å, order 0.15", "H–F 0.94 Å, order 0.92"], "charge_on_the_first_reactants_atoms_e": -0.22, "spin_on_them": 1.01, "structure_Å": "Pt 0.00 0.00 0.00; F 1.30 -1.36 -0.45; F -1.36 -1.17 -0.57; F -1.25 1.35 0.53; F -0.60 1.81 -2.18; O -0.03 -0.49 1.78; H -0.73 0.09 2.15; O 1.32 1.31 0.01; H 0.87 2.16 0.18; O 0.42 -0.58 -2.71; H -0.35 1.09 -2.73; H 0.90 -1.21 -2.11"}], "lowest_complexes_found": [{"what": "the reactants' complex", "enthalpy_over_the_free_reactants_at_298_K_kJ_mol": {"ωB97M-V": -66.4, "PW6B95-D3(BJ)": -54.9, "PBE0-D3(BJ)": -58.0, "r²SCAN-D4": -50.2, "range": "16.2 kJ/mol, 28% of their mean size", "signs": "agree"}, "entropy_at_298_K_J_mol_K": -124.2, "parting": ["Pt–F 1.92 Å, order 0.68", "H–O 0.98 Å, order 0.95"], "forming": ["Pt–O 3.35 Å, order 0.04", "H–F 2.06 Å, order 0.03"], "other_bonds_between_the_two": ["H–O 1.44 Å, order 0.30"], "charge_on_the_first_reactants_atoms_e": -0.16, "spin_on_them": 2.0}, {"what": "the products' complex", "enthalpy_over_the_free_reactants_at_298_K_kJ_mol": {"ωB97M-V": -64.7, "PW6B95-D3(BJ)": -55.1, "PBE0-D3(BJ)": -55.0, "r²SCAN-D4": -27.8, "range": "36.9 kJ/mol, 73% of their mean size", "signs": "agree"}, "entropy_at_298_K_J_mol_K": -134.9, "parting": ["Pt–F 3.44 Å, order 0.04", "H–O 2.66 Å, order 0.00"], "forming": ["Pt–O 1.96 Å, order 0.72", "H–F 0.97 Å, order 0.84"], "other_bonds_between_the_two": ["F–H 1.52 Å, order 0.13", "F–H 1.64 Å, order 0.13", "O–O 2.18 Å, order 0.34"], "charge_on_the_first_reactants_atoms_e": -0.15, "spin_on_them": 1.38}]}], "rates": {"°C": [100, 200, 300, 400], "log10_rate_constant_cm3_per_molecule_and_s": {"ωB97M-V": [-19.6, -18.0, -16.9, -16.1], "PW6B95-D3(BJ)": [-22.3, -20.1, -18.7, -17.6], "PBE0-D3(BJ)": [-23.1, -20.7, -19.2, -18.1], "r²SCAN-D4": [-27.8, -24.5, -22.3, -20.7], "CCSD(T)": [-20.5, -18.7, -17.5, -16.7], "range": [8.2, 6.5, 5.4, 4.6]}, "ωB97M-V_log10_chance_per_collision": [-10.3, -8.7, -7.7, -7.0], "ωB97M-V_limited_at_300_°C_by": "a saddle", "ωB97M-V_tunnelling_factor_at_the_highest_saddle": [1.0, 1.0, 1.0, 1.0]}, "doubts": ["An open 5d shell has strong spin–orbit coupling, which is left out, and can move these energies by tens of kJ/mol.", "Some of these results are doubtful; see the notes after them."], "notes_on_the_results": {"doubts": ["CCSD(T) is unsure for Pt(OH)2F4, whose T1 diagnostic is 0.064.", "CCSD(T) is unsure for Pt(OH)3F3, whose T1 diagnostic is 0.088.", "Pt(OH)3F3 is lower as a singlet in PBE0-D3(BJ) (8 kJ/mol) and r²SCAN-D4 (29 kJ/mol), but every method's values are for the triplet.", "CCSD(T) is unsure for the triplet saddle, whose T1 diagnostic is 0.058."]}, "run_times": ["search over shapes, conformers and spins, with the learned potential OrbMol-v2, 4 runs (2 to 10 atoms): 12 to 93 s each on 4 vCPUs (AMD EPYC, Intel Xeon).", "ωB97X-D3(BJ) relaxations and vibrations, and single points in four functionals, in PySCF, 2 runs (9 to 10 atoms): 2,924 to 8,782 s each on 16 vCPUs (AMD EPYC).", "ωB97X-D3(BJ) relaxations and vibrations, and single points in four functionals, in PySCF, 2 runs (2 to 3 atoms): 10 to 18 s each on 4 vCPUs (AMD EPYC).", "search for a reaction's path, with the learned potential OrbMol-v2, 2 runs (12 atoms): 666 to 814 s each on 16 vCPUs (AMD EPYC).", "ωB97X-D3(BJ) saddle search and vibrations, and single points in four functionals, in PySCF (12 atoms): 3,867 s on 8 vCPUs (AMD EPYC).", "ωB97X-D3(BJ) relaxation of a complex, its vibrations, and single points in four functionals, in PySCF, 2 runs (12 atoms): 2,020 to 2,643 s each on 8 vCPUs (AMD EPYC).", "CCSD(T) in a triple-zeta basis, and MP2 in that and a quadruple-zeta one, in PySCF, 3 runs (9 to 12 atoms): 6,673 to 22,260 s each on 32 vCPUs (AMD EPYC).", "CCSD(T) in a triple-zeta basis, and MP2 in that and a quadruple-zeta one, in PySCF, 2 runs (2 to 3 atoms): 4 to 5 s each on 4 vCPUs (AMD EPYC)."]}